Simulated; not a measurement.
{"reaction": "Ga(CH3)3 + Si2H6 → Ga(SiH3)(CH3)2 + SiH3CH3", "what": "Silylation in the gas: CH3 on Ga changes places with SiH3 on the Si of Si2H6.", "about": "One reaction of two uncharged molecules in the gas. The first is a precursor for atomic layer or chemical vapour deposition, a fragment of one or the product of its earlier exchanges, and the other a co-reactant, etchant, by-product or radical that it may meet. Such reactions run where doses overlap, and are only analogues of those on a surface. The reaction was listed by rule, so the same pair may react faster in another way, and its molecules may never have been made. Each is taken as a monomer, though some, such as BH3 and many of Al's, dimerise. Formulas show which atoms are joined, and no multiple bonds.", "method": {"program": "PySCF 2.15.1, in Gaussian basis sets with density fitting. Elements beyond Kr have scalar-relativistic core potentials, and lighter ones no relativity.", "search": "The learned potential OrbMol-v2 searched each molecule's shapes, conformers and spins. It sought the path from random guesses with the bonds half made, and by drawing the free molecules together, and followed each saddle down on both sides. Isomers of one complex are taken to interconvert freely.", "structures": "The lowest few forms of each molecule and the lowest path's saddles were relaxed in ωB97X-D3(BJ), in def2-TZVP with def2-SVP on C and H. So were that path's intermediates, and the reactants' complex and the deepest one where the potential binds them by over 34 kJ/mol, in one whole spin. That functional also gave the harmonic vibrations (by finite differences), the dipoles, the Mayer bond orders and the Hirshfeld charges, whose free atoms are spherical, spin-restricted Hartree–Fock ones.", "energies": "Single points on those structures in def2-TZVPD, with no counterpoise correction. ωB97M-V is the main method, and each molecule has the spin that is lowest in it. Open shells are unrestricted, and so is a singlet saddle, pair's complex or molecule with a partly filled d shell, where ωB97X-D3(BJ) finds that lower. Those states were tested for stability only in that functional, from which the others start. The d⁰ molecules of Cr, Ru and Os were tested too, unless a doubt says otherwise, but are taken as open shells only where all four functionals prefer that by 8 kJ/mol or more, since exact exchange favours it. Other singlet molecules are restricted and untested. r²SCAN has no exact exchange, and usually puts barriers too low. Spin–orbit coupling is left out, but for the levels of free O, OH and halogen atoms, which are from separate first-order PBE0 runs in our DFT code.", "CCSD(T)": "On restricted Hartree–Fock orbitals with a frozen core, in def2-TZVPP, plus MP2's change on going to def2-QZVPP. It isn't extrapolated to a complete basis. Transition metals' outer s and p shells, and the d shells of Ga to Br and In to I, are correlated in these valence bases with no counterpoise correction, which overbinds their saddles and complexes (by up to 26 kJ/mol, or 39%, in a few tests in MP2).", "thermal_terms": "Ideal gases at 1 bar, of rigid rotors with unscaled harmonic vibrations, each in one conformer. The entropy of modes under about 100 cm⁻¹ is damped by Grimme's formula. All the methods share these terms.", "rates": "Transition-state theory from the free reactants over each saddle, with Eckart's tunnelling. That is in series with their meeting, as hard spheres 5 Å across, and with the products' parting, by detailed balance with such a meeting (or for a single product, with its falling apart at kT/h). They're forward rates, in the limit of high pressure, with any complex in a steady state. An error of 10 kJ/mol changes one eightfold at 300 °C. The shared entropies' error can be tenfold too, and isn't in the spread."}, "known_errors": ["Against measurements on small molecules, ωB97M-V missed three of our five marks. Its reaction enthalpies are off by 7 kJ/mol on average (8%) in 27 cases with no transition metal, which passed, and by 20 (24%) in 14 with one, which missed. Its 16 rates of abstraction are off threefold on average, which passed. Its 12 other rates are off twentyfold, and their changes between like cases by 106%, which missed. The worst are its only two of transition metals: Ti(NMe2)4 with NH3 is ten million times too slow, for no known reason, and Fe(CO)4 with H2, which changes spin, 20,000 times too fast. Its 20 activation energies are off by 7 kJ/mol (42%), which missed. In that order CCSD(T), which lacks that Ti case, is off by 6%, 16%, elevenfold, eightfold and 21%. Four more cases have no calculated rate. Nearly all the rates are of silanes and germanes, and none is of Mo, W, Ru, Rh or Ir, nor of an exchange between centres, a silylation, an addition to an oxo or a transfer of O.", "In 47 random cases with a rate, most of them small, a separate search from other random starts gave one over ten times higher in 1 (2%), by 300,000 times, and over ten times lower in 2.", "DFT refines only the potential's lowest saddle for a stage, unless that fails. "], "molecules": {"Ga(CH3)3": {"spin": "singlet", "reacting_bonds": ["Ga–C 1.97 Å, order 1.03"], "charges_e": ["Ga +0.52"], "dipole_D": 0.0, "symmetry_number": 6}, "Si2H6": {"spin": "singlet", "reacting_bonds": ["Si–Si 2.33 Å, order 0.95"], "charges_e": ["Si +0.20"], "dipole_D": 0.0, "symmetry_number": 6}, "Ga(SiH3)(CH3)2": {"spin": "singlet", "reacting_bonds": ["Ga–Si 2.40 Å, order 0.92"], "charges_e": ["Ga +0.43"], "dipole_D": 1.22, "symmetry_number": 2}, "SiH3CH3": {"spin": "singlet", "reacting_bonds": ["Si–C 1.87 Å, order 1.10"], "charges_e": ["Si +0.31"], "dipole_D": 0.83, "symmetry_number": 3}}, "reaction_enthalpy_at_298_K_kJ_mol": {"ωB97M-V": -23.7, "PW6B95-D3(BJ)": -22.3, "PBE0-D3(BJ)": -21.0, "r²SCAN-D4": -21.6, "CCSD(T)": -18.8, "range": "4.9 kJ/mol, 23% of their mean size", "signs": "agree"}, "of_which_zero_point_kJ_mol": 2.8, "reaction_entropy_at_298_K_J_mol_K": 12.9, "ωB97M-V_reaction_free_energy_at_1_bar_kJ_mol": {"100 °C": -28.4, "200 °C": -29.5, "300 °C": -30.5, "400 °C": -31.4}, "paths": [{"whole_spin": "singlet", "tries": 128, "path": "The lowest found. A lower one may exist.", "stages": [{"saddle_between": "the reactants' complex and the products' complex, by descents in DFT", "imaginary_mode_cm-1": "310i", "enthalpy_over_the_free_reactants_at_298_K_kJ_mol": {"ωB97M-V": 135.9, "PW6B95-D3(BJ)": 125.8, "PBE0-D3(BJ)": 119.9, "r²SCAN-D4": 117.4, "CCSD(T)": 137.2, "range": "19.8 kJ/mol, 16% of their mean size", "signs": "agree"}, "of_which_zero_point_kJ_mol": 13.9, "entropy_at_298_K_J_mol_K": -180.5, "parting": ["Ga–C 2.17 Å, order 0.49", "Si–Si 2.67 Å, order 0.52"], "forming": ["Ga–Si 2.48 Å, order 0.48", "Si–C 2.22 Å, order 0.58"], "other_bonds_between_the_two": ["Ga–Si 2.57 Å, order 0.34"], "charge_on_the_first_reactants_atoms_e": 0.01, "structure_Å": "Ga 0.00 0.00 0.00; C 1.51 -1.26 0.07; H 2.37 -0.88 -0.50; H 1.23 -2.24 -0.34; H 1.84 -1.41 1.11; C -1.62 -1.03 1.00; H -2.01 -2.06 0.94; H -0.84 -1.08 1.78; H -2.41 -0.36 1.36; C -0.13 1.79 0.83; H 0.62 2.47 0.40; H -1.13 2.23 0.67; H 0.05 1.72 1.91; Si -0.26 0.54 -2.40; H -1.24 1.59 -2.78; H -0.14 -0.51 -3.44; H 1.08 1.21 -2.30; Si -2.03 -1.05 -1.18; H -1.46 -2.40 -1.43; H -2.34 -0.52 -2.55; H -3.42 -1.07 -0.66"}]}], "rates": {"°C": [100, 200, 300, 400], "log10_rate_constant_cm3_per_molecule_and_s": {"ωB97M-V": [-34.8, -30.5, -27.7, -25.7], "PW6B95-D3(BJ)": [-33.4, -29.4, -26.8, -24.9], "PBE0-D3(BJ)": [-32.5, -28.8, -26.3, -24.5], "r²SCAN-D4": [-32.2, -28.5, -26.1, -24.3], "CCSD(T)": [-35.0, -30.7, -27.8, -25.8], "range": [2.8, 2.2, 1.7, 1.5]}, "ωB97M-V_log10_chance_per_collision": [-25.3, -21.1, -18.4, -16.4], "ωB97M-V_limited_at_300_°C_by": "a saddle", "ωB97M-V_tunnelling_factor_at_the_highest_saddle": [1.1, 1.0, 1.0, 1.0]}, "run_times": ["search over shapes, conformers and spins, with the learned potential OrbMol-v2, 4 runs (8 to 13 atoms): 14 to 19 s each on 4 vCPUs (Intel Xeon).", "ωB97X-D3(BJ) relaxations and vibrations, and single points in four functionals, in PySCF, 3 runs (8 to 13 atoms): 60 to 341 s each on 4 vCPUs (AMD EPYC, Intel Xeon).", "ωB97X-D3(BJ) relaxations and vibrations, and single points in four functionals, in PySCF (13 atoms): 193 s on 8 vCPUs (AMD EPYC).", "search for a reaction's path, with the learned potential OrbMol-v2, 2 runs (21 atoms): 520 to 528 s each on 16 vCPUs (AMD EPYC).", "ωB97X-D3(BJ) saddle search and vibrations, and single points in four functionals, in PySCF (21 atoms): 2,392 s on 8 vCPUs (AMD EPYC).", "CCSD(T) in a triple-zeta basis, and MP2 in that and a quadruple-zeta one, in PySCF (21 atoms): 2,757 s on 32 vCPUs (AMD EPYC).", "CCSD(T) in a triple-zeta basis, and MP2 in that and a quadruple-zeta one, in PySCF, 2 runs (13 atoms): 567 to 719 s each on 8 vCPUs (AMD EPYC, Intel Xeon).", "CCSD(T) in a triple-zeta basis, and MP2 in that and a quadruple-zeta one, in PySCF, 2 runs (8 atoms): 39 to 59 s each on 4 vCPUs (AMD EPYC)."]}